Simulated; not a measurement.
{"series": "Paramagnetic pairs with Cl on a site of O in monoclinic ZrO₂, at the charge 0", "what_changes": "its partner (a small v is a vacancy)", "about": "These values are gathered from the members' own records, and the series may have further members that aren't given here. A pair of members is compared in the methods that have both. The methods disagree on it if two put it in opposite orders, each by more than any stated margin, and it's otherwise too close to tell if one is within that margin. Signs are counted likewise. A percentage is null where the mean size is within the margin. Agreement between methods doesn't show that they're right.", "quantities": [{"quantity": "the principal hyperfine coupling of ¹⁷O, for the shell and along the axis where it's largest in HSE06, in MHz", "methods_and_checks": ["These are calculated by DFT in VASP, in HSE06, a dielectric-dependent PBE0, r²SCAN and PBEsol, all at HSE06's static structure, with no spin–orbit coupling. Even in the hybrids, a small isotropic part can be off by tens of per cent or more for that reason, as each record's tests on radicals show. Each cell has one k-point. For the same spin density a coupling goes as 1/S. Against measured couplings, HSE06's median error in size was 7% for nuclei other than transition-metal guests' own, which passed our check, and 39% for those, which missed it: d³ and d⁵ ions were too small, and the d⁷ and d⁸ ions of Co, Ni and Cu too large."], "members": [{"member": "C_O, S = 1/2", "note": "on site 1 of O's 2 kinds (4 Zr at a mean 2.21 Å in the crystal) and site 2 of O's 2 kinds (3 Zr at a mean 2.09 Å in the crystal); a small coupling of Zr is rough; never the lowest charge", "HSE06": -10.1, "DD-PBE0": -10.2, "r²SCAN": -11.4, "PBEsol": -10.6}, {"member": "Ca_Zr, S = 1/2", "note": "on site 2 of O's 2 kinds (3 Zr at a mean 2.09 Å in the crystal); a small coupling of Zr is rough; never the lowest charge", "HSE06": -279.0, "DD-PBE0": -269.0, "r²SCAN": -304.0, "PBEsol": -204.0}, {"member": "Ge_Zr, S = 1/2", "note": "on site 2 of O's 2 kinds (3 Zr at a mean 2.09 Å in the crystal); a small coupling of Zr is rough; never the lowest charge", "HSE06": -134.0, "DD-PBE0": -132.0, "r²SCAN": -135.0, "PBEsol": -116.0}, {"member": "Hf_Zr, S = 1/2", "note": "on site 2 of O's 2 kinds (3 Zr at a mean 2.09 Å in the crystal); a small coupling of Zr is rough; the PAW file's error in its metal's a is large", "HSE06": -11.6, "DD-PBE0": -11.5, "r²SCAN": -15.2, "PBEsol": -9.0}, {"member": "Mg_Zr, S = 1/2", "note": "on site 2 of O's 2 kinds (3 Zr at a mean 2.09 Å in the crystal); a small coupling of Zr is rough; never the lowest charge", "HSE06": -284.0, "DD-PBE0": -274.0, "r²SCAN": -307.0, "PBEsol": -198.0}, {"member": "Nb_Zr, S = 1", "note": "on site 2 of O's 2 kinds (3 Zr at a mean 2.09 Å in the crystal); a small coupling of Zr is rough; the PAW file's error in its metal's a is large", "HSE06": -5.63, "DD-PBE0": -5.63, "r²SCAN": -8.8, "PBEsol": -4.95}, {"member": "Si_Zr, S = 1/2", "note": "on site 2 of O's 2 kinds (3 Zr at a mean 2.09 Å in the crystal); a small coupling of Zr is rough; the PAW file's error in its metal's a is large; never the lowest charge", "HSE06": -11.7, "DD-PBE0": -11.6, "r²SCAN": -15.3, "PBEsol": -8.82}, {"member": "Sr_Zr, S = 1/2", "note": "on site 2 of O's 2 kinds (3 Zr at a mean 2.09 Å in the crystal); a small coupling of Zr is rough; never the lowest charge", "HSE06": -285.0, "DD-PBE0": -275.0, "r²SCAN": -308.0, "PBEsol": -198.0}, {"member": "Ta_Zr, S = 1", "note": "on site 2 of O's 2 kinds (3 Zr at a mean 2.09 Å in the crystal); a small coupling of Zr is rough; the PAW file's error in its metal's a is large", "HSE06": 6.49, "DD-PBE0": 6.36, "r²SCAN": 2.07, "PBEsol": 6.33}, {"member": "v_O, S = 1/2", "note": "on site 2 of O's 2 kinds (3 Zr at a mean 2.09 Å in the crystal) and site 2 of O's 2 kinds (3 Zr at a mean 2.09 Å in the crystal); a small coupling of Zr is rough; the PAW file's error in its metal's a is large", "HSE06": -13.3, "DD-PBE0": -13.2, "r²SCAN": -18.0, "PBEsol": -10.4}], "agreement": {"margin": 1.0, "all methods": {"on_each_member's_sign": {"agree": 10, "disagree": 0}, "on_each_pair's_order": {"agree": 38, "disagree": 4, "too_close_to_tell": 3}}, "DD-PBE0 against HSE06": {"on_each_member's_sign": {"agree": 10, "disagree": 0}, "on_each_pair's_order": {"agree": 43, "disagree": 0, "too_close_to_tell": 2}, "mean_difference": 3.21, "mean_absolute_difference_as_percent_of_the_mean_size": 3.1, "mean_absolute_difference_in_changes_between_members_as_percent_of_their_mean_size": 3.5}, "r²SCAN against HSE06": {"on_each_member's_sign": {"agree": 10, "disagree": 0}, "on_each_pair's_order": {"agree": 43, "disagree": 0, "too_close_to_tell": 2}, "mean_difference": -9.28, "mean_absolute_difference_as_percent_of_the_mean_size": 8.9, "mean_absolute_difference_in_changes_between_members_as_percent_of_their_mean_size": 7.5}, "PBEsol against HSE06": {"on_each_member's_sign": {"agree": 10, "disagree": 0}, "on_each_pair's_order": {"agree": 38, "disagree": 4, "too_close_to_tell": 3}, "mean_difference": 27.4, "mean_absolute_difference_as_percent_of_the_mean_size": 26.5, "mean_absolute_difference_in_changes_between_members_as_percent_of_their_mean_size": 28.8}}}, {"quantity": "the principal hyperfine coupling of ⁹¹Zr, for the shell and along the axis where it's largest in HSE06, in MHz", "methods_and_checks": ["These are calculated by DFT in VASP, in HSE06, a dielectric-dependent PBE0, r²SCAN and PBEsol, all at HSE06's static structure, with no spin–orbit coupling. Even in the hybrids, a small isotropic part can be off by tens of per cent or more for that reason, as each record's tests on radicals show. Each cell has one k-point. For the same spin density a coupling goes as 1/S. Against measured couplings, HSE06's median error in size was 7% for nuclei other than transition-metal guests' own, which passed our check, and 39% for those, which missed it: d³ and d⁵ ions were too small, and the d⁷ and d⁸ ions of Co, Ni and Cu too large."], "members": [{"member": "C_O, S = 1/2", "note": "on site 1 of O's 2 kinds (4 Zr at a mean 2.21 Å in the crystal) and site 2 of O's 2 kinds (3 Zr at a mean 2.09 Å in the crystal); a small coupling of Zr is rough; never the lowest charge", "HSE06": -146.0, "DD-PBE0": -144.0, "r²SCAN": -141.0, "PBEsol": -135.0}, {"member": "Ca_Zr, S = 1/2", "note": "on site 2 of O's 2 kinds (3 Zr at a mean 2.09 Å in the crystal); a small coupling of Zr is rough; never the lowest charge", "HSE06": 9.59, "DD-PBE0": 8.89, "r²SCAN": 9.07, "PBEsol": 8.48}, {"member": "Ge_Zr, S = 1/2", "note": "on site 2 of O's 2 kinds (3 Zr at a mean 2.09 Å in the crystal); a small coupling of Zr is rough; never the lowest charge", "HSE06": -14.1, "DD-PBE0": -13.7, "r²SCAN": -13.0, "PBEsol": -12.1}, {"member": "Hf_Zr, S = 1/2", "note": "on site 2 of O's 2 kinds (3 Zr at a mean 2.09 Å in the crystal); a small coupling of Zr is rough; the PAW file's error in its metal's a is large", "HSE06": 82.4, "DD-PBE0": 88.7, "r²SCAN": 65.3, "PBEsol": 52.6}, {"member": "Mg_Zr, S = 1/2", "note": "on site 2 of O's 2 kinds (3 Zr at a mean 2.09 Å in the crystal); a small coupling of Zr is rough; never the lowest charge", "HSE06": 12.7, "DD-PBE0": 11.4, "r²SCAN": 11.2, "PBEsol": 9.35}, {"member": "Nb_Zr, S = 1", "note": "on site 2 of O's 2 kinds (3 Zr at a mean 2.09 Å in the crystal); a small coupling of Zr is rough; the PAW file's error in its metal's a is large", "HSE06": -4.99, "DD-PBE0": -5.04, "r²SCAN": -4.77, "PBEsol": -6.26}, {"member": "Si_Zr, S = 1/2", "note": "on site 2 of O's 2 kinds (3 Zr at a mean 2.09 Å in the crystal); a small coupling of Zr is rough; the PAW file's error in its metal's a is large; never the lowest charge", "HSE06": 69.8, "DD-PBE0": 76.0, "r²SCAN": 57.4, "PBEsol": 48.7}, {"member": "Sr_Zr, S = 1/2", "note": "on site 2 of O's 2 kinds (3 Zr at a mean 2.09 Å in the crystal); a small coupling of Zr is rough; never the lowest charge", "HSE06": -18.6, "DD-PBE0": -18.2, "r²SCAN": -17.9, "PBEsol": -14.3}, {"member": "Ta_Zr, S = 1", "note": "on site 2 of O's 2 kinds (3 Zr at a mean 2.09 Å in the crystal); a small coupling of Zr is rough; the PAW file's error in its metal's a is large", "HSE06": -5.9, "DD-PBE0": -5.82, "r²SCAN": -5.35, "PBEsol": -6.9}, {"member": "v_O, S = 1/2", "note": "on site 2 of O's 2 kinds (3 Zr at a mean 2.09 Å in the crystal) and site 2 of O's 2 kinds (3 Zr at a mean 2.09 Å in the crystal); a small coupling of Zr is rough; the PAW file's error in its metal's a is large", "HSE06": 67.9, "DD-PBE0": 68.5, "r²SCAN": 43.1, "PBEsol": 48.3}], "agreement": {"margin": 1.0, "all methods": {"on_each_member's_sign": {"agree": 10, "disagree": 0}, "on_each_pair's_order": {"agree": 42, "disagree": 0, "too_close_to_tell": 3}}, "DD-PBE0 against HSE06": {"on_each_member's_sign": {"agree": 10, "disagree": 0}, "on_each_pair's_order": {"agree": 44, "disagree": 0, "too_close_to_tell": 1}, "mean_difference": 1.39, "mean_absolute_difference_as_percent_of_the_mean_size": 4.2, "mean_absolute_difference_in_changes_between_members_as_percent_of_their_mean_size": 4.1}, "r²SCAN against HSE06": {"on_each_member's_sign": {"agree": 10, "disagree": 0}, "on_each_pair's_order": {"agree": 44, "disagree": 0, "too_close_to_tell": 1}, "mean_difference": -4.88, "mean_absolute_difference_as_percent_of_the_mean_size": 14.8, "mean_absolute_difference_in_changes_between_members_as_percent_of_their_mean_size": 14.8}, "PBEsol against HSE06": {"on_each_member's_sign": {"agree": 10, "disagree": 0}, "on_each_pair's_order": {"agree": 42, "disagree": 0, "too_close_to_tell": 3}, "mean_difference": -5.99, "mean_absolute_difference_as_percent_of_the_mean_size": 21.9, "mean_absolute_difference_in_changes_between_members_as_percent_of_their_mean_size": 20.9}}}]}